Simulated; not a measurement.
{"formula": "Ca2VO4Br", "space_group": "Pbcm", "property": "orbital make-up of the electronic states", "method": {"name": "r²SCAN, with Löwdin's projections of the states", "program": "our DFT code", "known_error": "In our tests on 61 crystals, our DFT code and VASP agreed within 0.05 eV on a centre and 1 point on a share nine times in ten, but another choice of orbitals often changes a share by 10 to 60% of itself, and typically moves a centre by 0.1 eV, or by 0.3 for an early metal's d and 0.7 for a metal's p."}, "notes": ["Our DFT code projects the states on free atoms' orbitals, made orthogonal by Löwdin's method, and our own script averages over energy, so counts and shares are approximate.", "A shell's centre is the mean energy of the middle 80% of its filled states, over all its element's atoms, and its marks are the means around their 10% and 90% points. Its count includes its share of the bonds, so a formally empty shell has one too.", "What a shell has below the lowest energy that is counted, as in the 2s bands of N, O and F, is left out, so its count can be short.", "Energies are from the valence-band top, and states are counted down to −12 eV. A shell may have gaps between its marks, so its centre is a mean and needn't be a level. Weight in a distant band can pull a mark far out, and the centre too.", "The shares of the highest filled and the lowest empty state are means over any states that are degenerate with them. Those within 0.3 eV can differ, since a flatter band nearby can outweigh that state.", "The rest of the states lies in shells that aren't named, such as most elements' outer s, or in no orbital, as between the atoms. Most metals' empty p shells aren't projected on, so their neighbours' counts and shares take in part of that weight.", "The empty d shell of Ca is projected on for the shares, and not for the counts.", "The d shell of Ca is wide enough to take in part of the neighbours' states, so its weight in the filled states can be too high.", "These states are calculated without spin–orbit coupling, which would split Br 4p.", "The remaining notes are on the crystal's structure and ground state.", "In our tests on thirteen oxides of pentavalent V, the gap in r²SCAN was from 13% narrower than the measured one to 30% wider, and more often wider."], "values": {"filled_shells": {"V 3d": {"electrons_per_atom": 3.0, "centre_eV": -3.79, "lower_mark_eV": -4.4, "upper_mark_eV": -2.8}, "O 2p": {"electrons_per_atom": 5.0, "centre_eV": -2.69, "lower_mark_eV": -4.1, "upper_mark_eV": -1.2}, "Br 4p": {"electrons_per_atom": 5.7, "centre_eV": -1.33, "lower_mark_eV": -2.9, "upper_mark_eV": -0.4}}, "shares_within_0.3_eV_of_the_valence_band_top_percent": {"Br 4p": 93, "O 2p": 4, "Ca 3d": 2, "the rest": 1}, "shares_within_0.3_eV_of_the_conduction_band_bottom_percent": {"V 3d": 68, "O 2p": 24, "Ca 3d": 4, "the rest": 4}, "shares_of_the_highest_filled_state_percent": {"Br 4p": 94, "O 2p": 4, "Ca 3d": 1, "the rest": 1}, "shares_of_the_lowest_empty_state_percent": {"V 3d": 70, "O 2p": 20, "Ca 3d": 5, "Br 4p": 1, "the rest": 5}}, "structure": {"cell": {"a": 6.253, "b": 7.169, "c": 11.229}, "sites": [["Ca", "4c", 0.1174, 0.25, 0], ["Ca", "4d", 0.3844, 0.5263, 0.25], ["V", "4c", 0.6196, 0.25, 0], ["O", "8e", 0.2165, 0.566, 0.0269], ["O", "8e", 0.4545, 0.2345, 0.6224], ["Br", "4d", 0.0523, 0.8533, 0.25]], "relaxed_in": "r²SCAN", "starting_structure": "a guess, made by putting other elements into another crystal's structure, and relaxing or resizing it with learned potentials"}, "ground_state": {"method": "r²SCAN", "program": "our DFT code", "energy_above_hull_meV_per_atom": 0, "magnetic_order": "none"}, "run_times": {"this_property": ["Our DFT code, r²SCAN single point with density of states, 2 runs (32 atoms, 48 k-points, 360-point k-mesh for the density of states): 50 to 82 s each on 16 vCPUs (Intel Xeon).", "Of these, the runs added for the analysis of the shells (methods run: r²SCAN) used 13 vCPU-minutes.", "Of these, the runs added for the analysis of the band edges (methods run: r²SCAN) used 22 vCPU-minutes.", "A calculation may also rest on runs that weren't added for it."]}}